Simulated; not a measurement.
{"series": "Wet etching by water, helped by acetic acid, with 3 further water molecules: Si(OH)₃ bound to N", "what_changes": "the group that leaves", "about": "These values are gathered from the members' own records, and the series may have further members that aren't given here. A pair of members is compared in the methods that have both. The methods disagree on it if two put it in opposite orders, each by more than any stated margin, and it's otherwise too close to tell if one is within that margin. Signs are counted likewise. A percentage is null where the mean size is within the margin. Agreement between methods doesn't show that they're right.", "quantities": [{"quantity": "the free-energy barrier at 25 °C, in kJ/mol, as the largest rise from the separate reactants, their complex or an intermediate", "methods_and_checks": ["Each cluster is a free molecule, whose name gives the bond that breaks after a dash, or as atoms 1 and 2 of its SMILES, and one step's rate isn't a film's etch rate. The functionals' values are def2-TZVPD single points by PySCF 2.15.1, in SMD water unless another continuum is named, on B3LYP-D4's structures, which a learned potential proposed, and with B3LYP-D4's vibrations. Any CCSD(T) is Psi4 1.11's DLPNO, with MP2's correction to the basis limit and ωB97M-V's solvation. The separate reactants are the cluster alone, and the etchant with its waters, each at 1 mol/L but for water, which is pure. Every method's barrier is along the path whose top is the lowest found by ωB97M-V, though it may start from a minimum beside that path, and every method's highest free energy is on that same path, which needn't be the lowest by the other methods. These calculations missed their check against measurements. ωB97M-V's barriers are 13 kJ/mol (17%) off on average for molecules in water, and order 49 of 53 clearly different pairs rightly, but its differences are about as far off as the measured ones are large. Against films' etch rates it's 27 kJ/mol (30%) off for Si, Ge and their compounds, and 44 (54%) too low for metals' oxides. It orders only 24 of 35 clear pairs of films rightly, and wrongly makes nitride faster than silica in dilute HF, and Ge slower than Si in H₂O₂.", "Water's own path also runs in such a bath, so a barrier above water's doesn't mean that this etchant slows the step."], "members": [{"member": "Si(OH)₃–NH₂", "note": "Associative.", "ωB97M-V": 23.9, "PBE0-D3(BJ)": 22.4, "r²SCAN-D4": 14.7, "LC-ωPBE-D3(BJ)": 26.4, "ωB97M-V in C-PCM": 27.0}, {"member": "Si(OH)₃–NHSiH₃", "note": "Associative.", "ωB97M-V": 53.1, "PBE0-D3(BJ)": 51.7, "r²SCAN-D4": 45.0, "LC-ωPBE-D3(BJ)": 56.0, "ωB97M-V in C-PCM": 53.8}, {"member": "Si(OH)₃–N(SiH₃)₂", "note": "Associative. Its record lists a doubt.", "ωB97M-V": 83.1, "PBE0-D3(BJ)": 83.9, "r²SCAN-D4": 76.4, "LC-ωPBE-D3(BJ)": 86.4, "ωB97M-V in C-PCM": 85.0}], "agreement": {"margin": 4.0, "all methods": {"on_each_member's_sign": {"agree": 3, "disagree": 0}, "on_each_pair's_order": {"agree": 3, "disagree": 0}}, "PBE0-D3(BJ) against ωB97M-V": {"on_each_member's_sign": {"agree": 3, "disagree": 0}, "on_each_pair's_order": {"agree": 3, "disagree": 0}, "mean_difference": -0.7, "mean_absolute_difference_as_percent_of_the_mean_size": 2.3, "mean_absolute_difference_in_changes_between_members_as_percent_of_their_mean_size": 3.9}, "r²SCAN-D4 against ωB97M-V": {"on_each_member's_sign": {"agree": 3, "disagree": 0}, "on_each_pair's_order": {"agree": 3, "disagree": 0}, "mean_difference": -8.0, "mean_absolute_difference_as_percent_of_the_mean_size": 15.0, "mean_absolute_difference_in_changes_between_members_as_percent_of_their_mean_size": 4.2}, "LC-ωPBE-D3(BJ) against ωB97M-V": {"on_each_member's_sign": {"agree": 3, "disagree": 0}, "on_each_pair's_order": {"agree": 3, "disagree": 0}, "mean_difference": 2.9, "mean_absolute_difference_as_percent_of_the_mean_size": 5.4, "mean_absolute_difference_in_changes_between_members_as_percent_of_their_mean_size": 1.4}, "ωB97M-V in C-PCM against ωB97M-V": {"on_each_member's_sign": {"agree": 3, "disagree": 0}, "on_each_pair's_order": {"agree": 3, "disagree": 0}, "mean_difference": 1.9, "mean_absolute_difference_as_percent_of_the_mean_size": 3.6, "mean_absolute_difference_in_changes_between_members_as_percent_of_their_mean_size": 4.1}}}, {"quantity": "the path's highest free energy above the separate reactants at 25 °C, in kJ/mol", "methods_and_checks": ["Each cluster is a free molecule, whose name gives the bond that breaks after a dash, or as atoms 1 and 2 of its SMILES, and one step's rate isn't a film's etch rate. The functionals' values are def2-TZVPD single points by PySCF 2.15.1, in SMD water unless another continuum is named, on B3LYP-D4's structures, which a learned potential proposed, and with B3LYP-D4's vibrations. Any CCSD(T) is Psi4 1.11's DLPNO, with MP2's correction to the basis limit and ωB97M-V's solvation. The separate reactants are the cluster alone, and the etchant with its waters, each at 1 mol/L but for water, which is pure. Every method's barrier is along the path whose top is the lowest found by ωB97M-V, though it may start from a minimum beside that path, and every method's highest free energy is on that same path, which needn't be the lowest by the other methods. These calculations missed their check against measurements. ωB97M-V's barriers are 13 kJ/mol (17%) off on average for molecules in water, and order 49 of 53 clearly different pairs rightly, but its differences are about as far off as the measured ones are large. Against films' etch rates it's 27 kJ/mol (30%) off for Si, Ge and their compounds, and 44 (54%) too low for metals' oxides. It orders only 24 of 35 clear pairs of films rightly, and wrongly makes nitride faster than silica in dilute HF, and Ge slower than Si in H₂O₂.", "Water's own path also runs in such a bath, so a barrier above water's doesn't mean that this etchant slows the step."], "members": [{"member": "Si(OH)₃–NH₂", "ωB97M-V": 23.9, "PBE0-D3(BJ)": 21.0, "r²SCAN-D4": 11.2, "LC-ωPBE-D3(BJ)": 26.4, "ωB97M-V in C-PCM": 27.0}, {"member": "Si(OH)₃–NHSiH₃", "ωB97M-V": 53.1, "PBE0-D3(BJ)": 51.7, "r²SCAN-D4": 45.0, "LC-ωPBE-D3(BJ)": 56.0, "ωB97M-V in C-PCM": 53.8}, {"member": "Si(OH)₃–N(SiH₃)₂", "ωB97M-V": 83.1, "PBE0-D3(BJ)": 83.9, "r²SCAN-D4": 76.4, "LC-ωPBE-D3(BJ)": 86.4, "ωB97M-V in C-PCM": 85.0}], "agreement": {"margin": 4.0, "all methods": {"on_each_member's_sign": {"agree": 3, "disagree": 0}, "on_each_pair's_order": {"agree": 3, "disagree": 0}}, "PBE0-D3(BJ) against ωB97M-V": {"on_each_member's_sign": {"agree": 3, "disagree": 0}, "on_each_pair's_order": {"agree": 3, "disagree": 0}, "mean_difference": -1.17, "mean_absolute_difference_as_percent_of_the_mean_size": 3.2, "mean_absolute_difference_in_changes_between_members_as_percent_of_their_mean_size": 6.3}, "r²SCAN-D4 against ωB97M-V": {"on_each_member's_sign": {"agree": 3, "disagree": 0}, "on_each_pair's_order": {"agree": 3, "disagree": 0}, "mean_difference": -9.17, "mean_absolute_difference_as_percent_of_the_mean_size": 17.2, "mean_absolute_difference_in_changes_between_members_as_percent_of_their_mean_size": 10.1}, "LC-ωPBE-D3(BJ) against ωB97M-V": {"on_each_member's_sign": {"agree": 3, "disagree": 0}, "on_each_pair's_order": {"agree": 3, "disagree": 0}, "mean_difference": 2.9, "mean_absolute_difference_as_percent_of_the_mean_size": 5.4, "mean_absolute_difference_in_changes_between_members_as_percent_of_their_mean_size": 1.4}, "ωB97M-V in C-PCM against ωB97M-V": {"on_each_member's_sign": {"agree": 3, "disagree": 0}, "on_each_pair's_order": {"agree": 3, "disagree": 0}, "mean_difference": 1.9, "mean_absolute_difference_as_percent_of_the_mean_size": 3.6, "mean_absolute_difference_in_changes_between_members_as_percent_of_their_mean_size": 4.1}}}]}